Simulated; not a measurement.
{"material": "Pca2₁ HfO₂(100) on Fm-3m SrO(100)", "family": "junctions of semiconductors and insulators", "design": {"substrate": "SrO", "film": "HfO2 Pca2_1", "fit": 1}, "method": "One abrupt interface between two stoichiometric slabs in vacuum, at 0 K, with the film strained to the substrate. Indices are on the axes of each space group's standard setting. Each crystal was relaxed beforehand in r²SCAN+rVV10 in VASP. The learned potential PET-MAD ranked its faces and endings, and with D3 chose the arrangement, and but for magnetic metals and some other magnets set the film's thinning and inner displacements and each slab's far face, which DFT holds as they are. r²SCAN+rVV10 in our DFT code (PAW, 480 eV, dipole correction) relaxed up to 6 Å on each side of the interface, and the same atoms of each slab alone, for up to three pairs of endings. The values are those of the pair with the highest work of separation less the cost of its two cuts, which is the potential's less what the bare slabs gain in DFT. Band edges are those of the unstrained bulk crystals in HSE06, plus any spin–orbit shift from r²SCAN in VASP, lined up by the atoms' potentials in each slab's middle, and followed to the interface along any field there.", "check_against_measurements": {"summary": "The valence offsets were compared with published measurements on 103 pairs, whatever face was measured, and the conduction offsets on 40, many of them derived from measured gaps. They were 0.91 and 0.93 eV off (root mean square). Half of the valence offsets were within 0.38 eV, but 19 missed by over 1 eV, and the worst by 3.9 eV. Sorted afterwards, those with a face that is said to be made neutral by a partly filled plane, or with a warning of a field, did no better than predicting no change, and those with a gap of over 6 eV were about 1.2 eV off. The work and the dipole are unchecked. About a fifth of the library was added after this comparison: most of its magnets, ordered alloys and semimetals, every crystal of over 24 atoms, and those with Pr, Nd or a noble gas.", "properties": {"valence offset": {"bar": "missed, with a mean error in a change of 0.92 eV, against a bar of 0.35 and 1.76 for predicting no change", "least_change_taken_as_resolved": "0.95 eV"}, "conduction offset": {"bar": "missed, with a mean error in a change of 0.70 eV, against a bar of 0.35 and 1.42 for predicting no change", "least_change_taken_as_resolved": "0.95 eV"}}}, "known_limit": "Our DFT code often warns that a k-mesh, which is shifted off Γ, lacks the crystal's symmetry. For 107 bulk crystals with that warning, the HSE06 gaps were within 0.1 eV of VASP's. Its effect on the slabs is untested.", "warnings": ["Nothing tests how far the two crystals would react in time, or whether this interface could be grown. Other faces, endings or oxygen contents can give very different values."], "caution": "Some of these results are doubtful; see the notes after them.", "substrate": {"formula": "SrO", "space_group": "Fm-3m", "lattice_lengths_A": [5.149, 5.149, 5.149], "face": "(100)", "cells_in_the_ending": 1, "outer_planes_before_relaxing": "SrO, SrO at 2.6 Å", "on_the_relaxed_bare_face": "each element's outermost atom lies at a depth of 0.0 Å for Sr and 0.1 Å for O", "hse06_gap_eV": 4.77, "r2scan_rvv10_gap_without_spin_orbit_coupling_eV": 3.75, "spin_orbit_coupling_included": true, "bare_ionisation_energy_eV": 4.81, "bare_electron_affinity_eV": 0.04}, "film": {"formula": "HfO2", "space_group": "Pca2_1", "lattice_lengths_A": [5.223, 5.015, 5.037], "face": "(100)", "cells_in_the_ending": 1, "outer_planes_before_relaxing": "O, O at 0.5 Å, Hf at 1.1 Å, Hf at 1.4 Å (the cut goes through a plane of O₂, and leaves it partly filled, with O)", "on_the_relaxed_bare_face": "each element's outermost atom lies at a depth of 0.0 Å for O and 0.9 Å for Hf", "note": "The lattice lengths are the unstrained crystal's, and the bare levels the strained film's.", "hse06_gap_eV": 6.04, "r2scan_rvv10_gap_without_spin_orbit_coupling_eV": 4.95, "spin_orbit_coupling_included": true, "bare_ionisation_energy_eV": 8.86, "bare_electron_affinity_eV": 2.82}, "fit": "1 cell of HfO₂(100) on 2 of SrO(100), with [001] along [001], in 26.5 Å² and 70 atoms; the film is strained by +2.7% and +2.2% in the plane and −1.6% along its normal", "values": {"valence_offset_eV": -1.09, "conduction_offset_eV": 0.17, "work_of_separation_J_per_m2": 1.53, "shortest_distance_across_A": 2.13, "interface_dipole_eV": 2.96, "alignment": "straddling (type I), with the lower conduction edge in SrO and the higher valence edge in SrO"}, "standard_errors": {}, "definitions": {"valence_offset_eV": "The film's valence edge less the substrate's.", "conduction_offset_eV": "The film's conduction edge less the substrate's.", "work_of_separation_J_per_m2": "The energy to part the interface into two relaxed slabs, with the film still strained.", "shortest_distance_across_A": "The shortest distance between an atom of the substrate and one of the film.", "interface_dipole_eV": "How far joining raises the film's levels against the substrate's, from where a common vacuum level puts them."}, "search": ["the learned potential PET-MAD, with D3's dispersion, relaxed 32 placings, and has a work of separation of 1.57 J/m² for this one", "SrO ends, before relaxing and in one cell of its face, in SrO, SrO at 2.6 Å", "HfO₂ ends, before relaxing and in one cell of its face, in O, O at 0.5 Å, Hf at 1.1 Å, Hf at 1.4 Å (the cut goes through a plane of O₂, and leaves it partly filled, with O)"], "other_endings": [], "bonding": "shortest distance across 2.13 Å (Hf–O, the film's atom first); contacts within 1.17 times their covalent radii and 0.7 Å of both atoms' shortest: Hf–O 3.8 per nm² at 2.13 Å, O–Sr 11.3 per nm² at 2.48–2.73 Å", "structure": {"cell_A": [[3.641, 3.641, 0.0], [-3.641, 3.641, 0.0], [0.0, 0.0, 50.4]], "symbols": "Sr O Sr O Sr O Sr O Sr O Sr O Sr O Sr O Sr O Sr O Sr O Sr O Sr O Sr O O O Hf Hf O O O O Hf Hf O O O O Hf Hf O O O O Hf Hf O O O O Hf Hf O O O O Hf Hf O O O O Hf Hf O O", "substrate_atoms": 28, "positions_from_the_learned_potential_A": [[3.64, 3.64, 7.69], [-1.82, 5.46, 7.76], [1.82, 1.82, 10.24], [3.64, 3.64, 10.24], [0.0, 0.0, 12.82], [1.82, 1.82, 12.82], [1.82, 1.82, 15.4], [0.0, 0.0, 15.4], [0.0, 0.0, 17.97], [-1.82, 5.46, 17.97], [1.81, 1.81, 20.54], [-0.01, 7.27, 20.53], [-0.0, 7.22, 23.22], [1.74, 1.83, 23.56], [-0.0, 3.64, 7.69], [1.82, 5.46, 7.76], [-1.82, 1.82, 10.24], [-0.0, 3.64, 10.24], [0.0, 3.64, 12.82], [1.82, 5.46, 12.82], [1.82, 5.46, 15.4], [0.0, 3.64, 15.4], [0.0, 3.64, 17.97], [-1.82, 1.82, 17.97], [-1.81, 1.82, 20.54], [0.01, 3.66, 20.55], [0.01, 3.63, 23.18], [-1.75, 1.91, 22.85], [-1.99, 3.55, 42.71], [1.49, 3.48, 42.51], [1.6, 5.41, 41.8], [1.59, 1.67, 41.63], [-0.3, 1.34, 40.94], [-0.14, 5.34, 40.77], [-1.95, 3.44, 40.15], [1.48, 3.04, 39.83], [-0.17, 7.04, 39.25], [-0.28, 3.42, 38.93], [-0.8, 1.48, 38.35], [-0.34, 5.35, 37.99], [-2.19, 3.53, 37.63], [0.96, 3.28, 37.18], [1.53, 5.3, 36.65], [-2.0, 5.18, 36.33], [-0.36, 0.96, 35.8], [-0.1, 5.09, 35.29], [-1.92, 3.27, 35.12], [1.46, 2.79, 34.61], [-0.17, 7.0, 34.08], [-0.29, 3.48, 33.76], [-0.86, 1.46, 33.22], [-0.37, 5.36, 32.71], [-2.19, 3.54, 32.55], [0.96, 3.28, 32.04], [1.53, 5.3, 31.51], [-2.0, 5.18, 31.19], [-0.36, 0.96, 30.65], [-0.13, 5.12, 30.21], [-1.92, 3.35, 29.78], [1.47, 2.86, 29.46], [-0.25, 7.0, 28.95], [-0.23, 3.53, 28.52], [-0.58, 1.49, 28.02], [0.09, 5.4, 27.71], [-1.63, 3.59, 26.81], [1.39, 3.26, 26.79], [1.77, 5.23, 26.3], [-1.81, 5.29, 25.71], [-0.16, 1.25, 25.32], [0.15, 5.3, 25.1]], "relaxed_positions_A": [[3.64, 3.64, 7.69], [-1.82, 5.46, 7.76], [1.82, 1.82, 10.24], [3.64, 3.64, 10.24], [0.0, 0.0, 12.82], [1.82, 1.82, 12.82], [1.82, 1.82, 15.4], [0.0, 0.0, 15.4], [0.0, 0.0, 17.97], [-1.82, 5.46, 17.97], [1.81, 1.81, 20.52], [-0.01, 7.27, 20.54], [-0.01, 7.23, 23.21], [1.73, 1.84, 23.57], [-0.0, 3.64, 7.69], [1.82, 5.46, 7.76], [-1.82, 1.82, 10.24], [-0.0, 3.64, 10.24], [0.0, 3.64, 12.82], [1.82, 5.46, 12.82], [1.82, 5.46, 15.4], [0.0, 3.64, 15.4], [0.0, 3.64, 17.97], [-1.82, 1.82, 17.97], [-1.81, 1.82, 20.53], [0.01, 3.66, 20.56], [0.01, 3.64, 23.17], [-1.75, 1.92, 22.86], [-1.99, 3.54, 42.71], [1.5, 3.47, 42.51], [1.6, 5.41, 41.8], [1.59, 1.67, 41.63], [-0.29, 1.33, 40.93], [-0.14, 5.34, 40.77], [-1.95, 3.44, 40.15], [1.49, 3.03, 39.83], [-0.16, 7.04, 39.25], [-0.28, 3.42, 38.92], [-0.79, 1.48, 38.34], [-0.34, 5.35, 37.98], [-2.19, 3.53, 37.63], [0.96, 3.28, 37.18], [1.53, 5.29, 36.65], [-1.99, 5.18, 36.32], [-0.36, 0.96, 35.79], [-0.1, 5.09, 35.28], [-1.92, 3.27, 35.12], [1.46, 2.78, 34.61], [-0.17, 7.0, 34.08], [-0.29, 3.47, 33.75], [-0.86, 1.46, 33.22], [-0.37, 5.36, 32.71], [-2.19, 3.54, 32.55], [0.96, 3.28, 32.04], [1.53, 5.29, 31.51], [-1.99, 5.18, 31.18], [-0.36, 0.96, 30.65], [-0.12, 5.12, 30.22], [-1.91, 3.34, 29.79], [1.47, 2.85, 29.47], [-0.25, 7.0, 28.94], [-0.22, 3.51, 28.52], [-0.58, 1.49, 28.03], [0.11, 5.39, 27.73], [-1.63, 3.59, 26.82], [1.4, 3.25, 26.8], [1.76, 5.22, 26.3], [-1.82, 5.29, 25.7], [-0.16, 1.21, 25.34], [0.15, 5.27, 25.11]], "largest_force_eV_per_A": 0.022}, "notes_on_the_results": {"warnings": ["In the slab of HfO₂, the elements' potentials have shifted from the bulk's by amounts that differ by 0.27 eV, and their mean places its edges.", "HfO₂'s bare levels, and so the dipole, are those of its partly filled plane, and may be far from a real surface's. So may the line-up, where the crystals hardly bond."]}, "run_times": ["structure search with the learned potential PET-MAD and D3 (70 atoms): 156 s on 16 vCPUs (Intel Xeon).", "r²SCAN+rVV10 potentials and edges of a bulk crystal in our DFT code, 2 runs (2 to 12 atoms): 6 to 10 s each on 16 vCPUs (Intel Xeon).", "HSE06 band edges of a bulk crystal in our DFT code, 2 runs (2 to 12 atoms): 6 to 11 s each on 16 vCPUs (AMD EPYC, Intel Xeon).", "r²SCAN+rVV10 relaxation of a slab in our DFT code, 3 runs (28 to 70 atoms): 22 to 425 s each on 16 vCPUs (AMD EPYC, Intel Xeon).", "r²SCAN+rVV10 single point of a slab in our DFT code, 3 runs (28 to 70 atoms): 11 to 85 s each on 16 vCPUs (AMD EPYC, Intel Xeon)."]}